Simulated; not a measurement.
{"material": "P6/mmm VB₂(10-12) on P-4m2 HgCdTe₂(001) [zincblende (100)]", "family": "metals on semiconductors and insulators", "design": {"substrate": "HgCdTe2", "film": "VB2", "fit": 1}, "method": "One abrupt interface between two stoichiometric slabs in vacuum, at 0 K, with the film strained to the substrate. Indices are on the axes of each space group's standard setting. Each crystal was relaxed beforehand in r²SCAN+rVV10 in VASP. The learned potential PET-MAD ranked its faces and endings, and with D3 chose the arrangement, and but for magnetic metals and some other magnets set the film's thinning and inner displacements and each slab's far face, which DFT holds as they are. r²SCAN+rVV10 in our DFT code (PAW, 480 eV, dipole correction) relaxed up to 6 Å on each side of the interface, and the same atoms of each slab alone, for up to three pairs of endings. The values are those of the pair with the highest work of separation less the cost of its two cuts, which is the potential's less what the bare slabs gain in DFT. Band edges are those of the unstrained bulk crystals in HSE06, plus any spin–orbit shift from r²SCAN in VASP, lined up by the atoms' potentials in each slab's middle, and followed to the interface along any field there.", "check_against_measurements": {"summary": "The barriers were compared with published measurements on 249 pairs, whatever face was measured and with a pair's two barriers related by its measured gap, and were 0.45 eV off for electrons and 0.53 for holes (root mean square), with the largest misses on wide gaps. Their differences between two substrates under one metal beat predicting none, though for electrons only narrowly without the gaps of over 5 eV, but those between two metals on one substrate didn't: they were 0.44 eV off against 0.38, though 70% of those measured at 0.2 eV or more had the right sign. The works were compared with those of 62 pairs, mostly from liquid drops on ceramics or glass and then raised by 28% (the median by which the solid metals' calculated surface energies exceed their liquids' measured surface tensions), and were 0.76 J/m² too high on average, most of all on nitrides, SiC and diamond, and their differences were worse than predicting none (1.04 against 0.54 J/m²). The dipole is unchecked. Where two metals' barriers were calculated to differ by 0.65 eV or more, the measured difference was typically a third of that, so a ranking of metals is the calculation's, and may not hold in real contacts. The 25 electron barriers that were calculated at 0.6 eV or less, with 1.5 eV or more for holes, were 0.5 eV too low on average. About a fifth of the library was added after this comparison: most of its magnets, ordered alloys and semimetals, every crystal of over 24 atoms, and those with Pr, Nd or a noble gas. Eleven electron barriers with those metals, seven of them Cr's, were then 0.77 eV off, or 0.43 without Cr on BN, which was 2.2 eV too low. Three more were stopped unfinished.", "properties": {"electron barrier": {"bar": "missed, with an error in a change of substrate of 0.63 eV, against a bar of 0.40 and 1.31 for predicting no change", "least_change_taken_as_resolved": "0.65 eV"}, "hole barrier": {"bar": "missed, with an error in a change of substrate of 0.80 eV, against a bar of 0.40 and 1.71 for predicting no change", "least_change_taken_as_resolved": "0.8 eV"}}, "failed": {"a barrier's change between two metals on one substrate": "an error of 0.44 eV, against a bar of 0.40 and 0.38 for predicting no change", "work of separation": "an error in a change of 1.04 J/m², against a bar of 0.45 and 0.54 for predicting no change"}}, "warnings": ["Spin–orbit coupling may close or invert HgCdTe₂'s gap, which these edges don't allow for, so they may be out by a few tenths of an eV.", "Under this face, HgCdTe₂'s ordered cell has planes with unlike shares of Hg and Cd, where a random alloy's are alike. So its bare levels and the values belong to this ordering and ending, and needn't be the alloy's.", "HgCdTe₂ is a small ordered cell, which stands for a crystal whose mixed atoms are usually disordered. Its gap and band edges may differ from a random one's by a few tenths of an eV.", "Nothing tests how far the two crystals would react in time, or whether this interface could be grown. Other faces, endings or oxygen contents can give very different values."], "caution": "Some of these results are doubtful; see the notes after them.", "substrate": {"formula": "HgCdTe2", "space_group": "P-4m2", "lattice_lengths_A": [4.609, 4.609, 6.555], "face": "(001)", "cells_in_the_ending": 2, "outer_planes_before_relaxing": "Hg, Te₂ at 1.6 Å", "on_the_relaxed_bare_face": "each element's outermost atom lies at a depth of 0.0 Å for Hg, 0.1 Å for Te and 1.8 Å for Cd", "hse06_gap_eV": 0.43, "r2scan_rvv10_gap_without_spin_orbit_coupling_eV": 0.29, "spin_orbit_coupling_included": true, "bare_ionisation_energy_eV": 5.08, "bare_electron_affinity_eV": 4.65}, "film": {"formula": "VB2", "space_group": "P6/mmm", "lattice_lengths_A": [2.986, 2.986, 3.008], "face": "(10-12)", "cells_in_the_ending": 1, "outer_planes_before_relaxing": "V, B at 0.4 Å, B at 0.9 Å, V at 1.3 Å", "on_the_relaxed_bare_face": "each element's outermost atom lies at a depth of 0.0 Å for V and 0.3 Å for B", "note": "The lattice lengths are the unstrained crystal's, and the bare levels the strained film's.", "bare_work_function_eV": 3.81}, "fit": "5 cells of VB₂(10-12) on 4 of HgCdTe₂(001), with [4-2-2-3] along [110], in 85.0 Å² and 184 atoms; the film is strained by −2.4% and −2.5% in the plane and +1.0% along its normal", "values": {"electron_barrier_eV": -0.31, "hole_barrier_eV": 0.74, "work_of_separation_J_per_m2": 1.65, "shortest_distance_across_A": 2.55, "interface_dipole_eV": -0.53}, "standard_errors": {"electron_barrier_eV": 0.31, "hole_barrier_eV": 0.31, "interface_dipole_eV": 0.31}, "definitions": {"electron_barrier_eV": "The substrate's conduction edge less the Fermi level.", "hole_barrier_eV": "The Fermi level less the substrate's valence edge.", "work_of_separation_J_per_m2": "The energy to part the interface into two relaxed slabs, with the film still strained.", "shortest_distance_across_A": "The shortest distance between an atom of the substrate and one of the film.", "interface_dipole_eV": "How far joining raises the film's levels against the substrate's, from where a common vacuum level puts them.", "standard_errors": "Rough allowances for tied endings, a field in a slab, charge in r²SCAN's bands or a semimetal's gap on the k-mesh. They aren't statistical, and leave out the method's own error."}, "search": ["the learned potential PET-MAD, with D3's dispersion, relaxed 32 placings of 2 pairs of endings, and has a work of separation of 1.81 J/m² for this one", "HgCdTe₂(001) is made neutral by a partly filled outer plane, and ends, before relaxing and in 2 cells of its face, in Hg, Te₂ at 1.6 Å", "VB₂ ends, before relaxing and in one cell of its face, in V, B at 0.4 Å, B at 0.9 Å, V at 1.3 Å", "HgCdTe₂'s indices are on its ordered cell's axes, and its (001) is the (100) face of its parent zincblende"], "other_endings": ["in the same DFT with VB₂ ending in B, B at 0.4 Å, V at 0.9 Å, B at 1.3 Å, which ranks 1.07 J/m² behind: electron barrier −0.17 eV, hole barrier 0.60 eV, dipole +0.77 eV and work of separation 0.57 J/m², with a bare work function of 5.24 eV for VB₂ and B–Te nearest across (its joined cell's furthest atom, of Hg, moved 1.61 Å; less sure, for charge in r²SCAN's own bands, a negative barrier, a rearranged joined cell and a rearranged bare slab)"], "bonding": "shortest distance across 2.55 Å (V–Te, the film's atom first); contacts within 1.17 times their covalent radii and 0.7 Å of both atoms' shortest: V–Te 11.8 per nm² at 2.55–2.94 Å, V–Hg 4.7 per nm² at 2.74–2.93 Å, V–Cd 2.4 per nm² at 2.89–3.45 Å", "structure": {"cell_A": [[4.609, 4.609, 0.0], [-9.218, 9.218, 0.0], [0.0, 0.0, 50.4]], "symbols": "Hg Te Te Cd Cd Te Te Hg Hg Te Te Cd Cd Te Te Hg Hg Te Te Cd Cd Te Te Hg Hg Te Te Cd Cd Te Te Hg Hg Te Te Cd Cd Te Te Hg Hg Te Te Cd Cd Te Te Hg Hg Te Te Cd Cd Te Te Hg Hg Te Te Cd Cd Te Te Hg B B V B B V B B V B B V B B V B B V B B V B B V B B V B B V B B V B B V B B V B B V B B V B B V B B V B B V B B V B B V B B V B B V B B V B B V B B V B B V B B V B B V B B V B B V B B V B B V B B V B B V B B V B B V B B V B B V B B V B B V", "substrate_atoms": 64, "positions_from_the_learned_potential_A": [[0.0, 0.0, 7.66], [0.0, 6.58, 7.76], [-0.0, 2.63, 7.78], [-6.91, 11.51, 9.47], [2.3, 6.9, 9.47], [2.32, 4.6, 11.1], [-2.32, 4.6, 11.1], [0.0, 0.0, 12.75], [0.0, 4.61, 12.75], [-0.0, 6.91, 14.39], [0.0, 2.3, 14.39], [2.3, 2.3, 16.03], [2.3, 6.91, 16.03], [2.3, 4.61, 17.66], [-2.3, 4.61, 17.66], [0.0, 0.0, 19.3], [0.0, 4.61, 19.3], [-0.0, 6.91, 20.95], [0.0, 2.3, 20.95], [2.3, 2.3, 22.58], [2.3, 6.91, 22.58], [2.3, 4.61, 24.21], [-2.3, 4.61, 24.21], [0.0, 0.0, 25.86], [0.0, 4.61, 25.86], [0.15, 6.95, 27.51], [-0.05, 2.31, 27.65], [2.33, 2.63, 29.02], [-2.29, 2.43, 29.41], [-5.1, 13.22, 30.72], [-1.6, 4.95, 30.71], [1.08, 5.85, 31.53], [-4.61, 4.61, 7.66], [-4.61, 11.19, 7.76], [-4.61, 7.24, 7.78], [-2.3, 6.91, 9.47], [-2.31, 11.51, 9.47], [-2.29, 9.21, 11.1], [-6.93, 9.21, 11.1], [-4.61, 4.61, 12.75], [-4.61, 9.22, 12.75], [-4.61, 11.52, 14.39], [-4.61, 6.91, 14.39], [-2.3, 6.91, 16.03], [-2.3, 11.52, 16.03], [-2.3, 9.22, 17.66], [-6.91, 9.22, 17.66], [-4.61, 4.61, 19.3], [-4.61, 9.22, 19.3], [-4.61, 11.52, 20.95], [-4.61, 6.91, 20.95], [-2.3, 6.91, 22.58], [-2.3, 11.52, 22.58], [-2.3, 9.22, 24.21], [-6.91, 9.22, 24.21], [-4.61, 4.61, 25.86], [-4.61, 9.22, 25.86], [-4.55, 11.49, 27.45], [-4.86, 6.95, 27.56], [-2.35, 6.97, 28.73], [-7.15, 7.28, 29.48], [-4.9, 6.58, 31.54], [-5.99, 9.75, 31.47], [-2.63, 9.14, 30.46], [-6.99, 10.78, 42.74], [-5.76, 9.66, 42.52], [-7.73, 9.0, 41.89], [-5.26, 12.9, 41.74], [-4.13, 11.74, 41.24], [-6.2, 11.05, 40.65], [0.91, 1.13, 40.25], [-7.14, 9.2, 39.81], [-4.61, 13.12, 39.39], [-5.75, 9.66, 38.95], [-4.6, 8.51, 38.52], [-7.61, 10.58, 38.09], [-0.47, 0.67, 37.65], [-8.54, 8.73, 37.21], [-5.08, 9.88, 36.77], [-7.16, 9.19, 36.33], [-6.02, 8.04, 35.87], [0.2, 0.9, 35.51], [-5.56, 11.27, 34.99], [-5.33, 12.89, 34.57], [-6.5, 9.43, 34.16], [-8.52, 8.76, 33.65], [-7.4, 7.59, 33.33], [-4.82, 11.56, 32.94], [1.3, 4.33, 42.74], [2.54, 3.21, 42.52], [0.57, 2.55, 41.89], [-1.58, 1.84, 41.74], [-0.45, 0.68, 41.24], [2.1, 4.6, 40.65], [-0.01, 3.9, 40.25], [1.16, 2.75, 39.81], [-0.93, 2.06, 39.39], [2.54, 3.21, 38.95], [-5.52, 11.28, 38.52], [0.69, 4.13, 38.09], [-1.39, 3.44, 37.66], [-0.24, 2.28, 37.23], [3.22, 3.43, 36.78], [1.13, 2.74, 36.35], [-6.93, 10.8, 35.9], [-0.72, 3.66, 35.52], [2.74, 4.82, 35.03], [-1.62, 1.84, 34.57], [1.78, 2.97, 34.27], [-0.21, 2.32, 33.53], [0.92, 1.15, 33.34], [3.47, 5.06, 33.0], [0.38, 7.1, 42.74], [1.62, 5.97, 42.52], [-0.36, 5.32, 41.89], [-2.5, 4.6, 41.74], [-1.37, 3.44, 41.24], [1.17, 7.36, 40.65], [-0.93, 6.66, 40.25], [0.24, 5.52, 39.81], [-1.85, 4.82, 39.39], [1.62, 5.98, 38.95], [2.77, 4.82, 38.52], [-0.23, 6.9, 38.09], [-2.31, 6.2, 37.65], [-1.17, 5.05, 37.22], [2.3, 6.2, 36.79], [0.21, 5.51, 36.36], [1.37, 4.35, 35.93], [-1.64, 6.43, 35.52], [-2.79, 2.97, 35.02], [-2.55, 4.58, 34.59], [0.89, 5.73, 34.29], [-1.1, 5.06, 33.73], [0.05, 3.93, 33.33], [-2.05, 3.27, 32.94], [-5.15, 5.25, 42.74], [-3.92, 4.13, 42.52], [-1.28, 8.08, 41.89], [-3.42, 7.37, 41.74], [-2.29, 6.21, 41.24], [-4.36, 5.52, 40.65], [-1.86, 9.43, 40.25], [-0.68, 8.28, 39.81], [-2.77, 7.59, 39.39], [-3.91, 4.13, 38.95], [-2.76, 2.98, 38.52], [-1.15, 9.66, 38.09], [-3.24, 8.97, 37.65], [-2.09, 7.82, 37.22], [-3.24, 4.36, 36.78], [-0.72, 8.28, 36.34], [0.44, 7.13, 35.92], [-2.57, 9.19, 35.5], [-3.71, 5.73, 35.0], [-3.45, 7.35, 34.56], [-0.05, 8.48, 34.26], [-2.03, 7.81, 33.55], [-0.86, 6.67, 33.36], [-2.89, 5.92, 32.97], [-6.07, 8.02, 42.74], [-4.84, 6.9, 42.52], [-2.2, 10.85, 41.89], [-4.34, 10.14, 41.74], [-3.21, 8.97, 41.24], [-5.28, 8.29, 40.65], [-7.39, 7.58, 40.25], [-6.21, 6.44, 39.81], [-3.69, 10.35, 39.39], [-4.83, 6.9, 38.95], [-3.68, 5.75, 38.52], [-6.68, 7.82, 38.09], [-4.16, 11.73, 37.65], [-3.01, 10.58, 37.21], [-4.16, 7.12, 36.77], [-6.25, 6.43, 36.33], [-5.1, 5.28, 35.89], [-3.49, 11.95, 35.5], [-4.63, 8.49, 34.98], [-4.39, 10.12, 34.56], [-5.58, 6.63, 34.16], [-3.01, 10.58, 33.56], [-1.85, 9.42, 33.29], [-3.93, 8.72, 32.94]], "relaxed_positions_A": [[0.0, 0.0, 7.66], [0.0, 6.58, 7.76], [-0.0, 2.63, 7.78], [-6.91, 11.51, 9.47], [2.3, 6.9, 9.47], [2.32, 4.6, 11.1], [-2.32, 4.6, 11.1], [0.0, 0.0, 12.75], [0.0, 4.61, 12.75], [0.0, 6.91, 14.39], [0.0, 2.3, 14.39], [2.3, 2.3, 16.03], [2.3, 6.91, 16.03], [2.3, 4.61, 17.66], [-2.3, 4.61, 17.66], [0.0, 0.0, 19.3], [0.0, 4.61, 19.3], [0.0, 6.91, 20.95], [0.0, 2.3, 20.95], [2.3, 2.3, 22.58], [2.3, 6.91, 22.58], [2.3, 4.61, 24.21], [-2.3, 4.61, 24.21], [0.0, 0.0, 25.86], [0.0, 4.61, 25.86], [0.36, 6.91, 27.46], [-0.03, 2.3, 27.59], [2.47, 2.44, 28.73], [-2.14, 2.5, 29.52], [-5.45, 13.42, 30.58], [-1.67, 5.08, 30.64], [0.96, 5.99, 31.51], [-4.61, 4.61, 7.66], [-4.61, 11.19, 7.76], [-4.61, 7.24, 7.78], [-2.3, 6.91, 9.47], [-2.31, 11.51, 9.47], [-2.29, 9.21, 11.1], [-6.93, 9.21, 11.1], [-4.61, 4.61, 12.75], [-4.61, 9.22, 12.75], [-4.61, 11.52, 14.39], [-4.61, 6.91, 14.39], [-2.3, 6.91, 16.03], [-2.3, 11.52, 16.03], [-2.3, 9.22, 17.66], [-6.91, 9.22, 17.66], [-4.61, 4.61, 19.3], [-4.61, 9.22, 19.3], [-4.61, 11.52, 20.95], [-4.61, 6.91, 20.95], [-2.3, 6.91, 22.58], [-2.3, 11.52, 22.58], [-2.3, 9.22, 24.21], [-6.91, 9.22, 24.21], [-4.61, 4.61, 25.86], [-4.61, 9.22, 25.86], [-4.23, 11.45, 27.55], [-4.83, 6.9, 27.51], [-2.25, 6.95, 28.36], [-7.87, 6.83, 30.45], [-4.98, 6.68, 31.43], [-6.11, 9.84, 31.4], [-2.23, 8.69, 30.52], [-7.07, 10.86, 42.71], [-5.83, 9.74, 42.49], [-7.8, 9.08, 41.86], [-5.34, 12.98, 41.7], [-4.21, 11.82, 41.21], [-6.27, 11.13, 40.62], [0.84, 1.21, 40.21], [-7.21, 9.28, 39.78], [-4.69, 13.2, 39.35], [-5.82, 9.74, 38.92], [-4.67, 8.59, 38.48], [-7.68, 10.66, 38.05], [-0.54, 0.75, 37.61], [-8.6, 8.81, 37.17], [-5.15, 9.96, 36.71], [-7.23, 9.27, 36.28], [-6.08, 8.12, 35.82], [0.13, 0.98, 35.45], [-5.63, 11.35, 34.92], [-5.4, 12.97, 34.49], [-6.58, 9.51, 34.1], [-8.59, 8.84, 33.56], [-7.46, 7.68, 33.24], [-4.88, 11.65, 32.84], [1.23, 4.41, 42.71], [2.47, 3.29, 42.49], [0.49, 2.63, 41.86], [-1.65, 1.92, 41.7], [-0.52, 0.76, 41.21], [2.02, 4.68, 40.62], [-0.08, 3.98, 40.21], [1.09, 2.83, 39.78], [-1.0, 2.13, 39.35], [2.47, 3.29, 38.92], [-5.6, 11.36, 38.48], [0.62, 4.21, 38.05], [-1.46, 3.52, 37.61], [-0.31, 2.36, 37.18], [3.15, 3.51, 36.73], [1.07, 2.82, 36.3], [-6.99, 10.88, 35.84], [-0.79, 3.74, 35.45], [2.67, 4.91, 34.98], [-1.69, 1.92, 34.5], [1.7, 3.05, 34.22], [-0.27, 2.4, 33.44], [0.85, 1.23, 33.28], [3.39, 5.15, 32.92], [0.31, 7.18, 42.71], [1.54, 6.05, 42.49], [-0.43, 5.4, 41.86], [-2.57, 4.68, 41.7], [-1.44, 3.52, 41.21], [1.1, 7.44, 40.62], [-1.01, 6.74, 40.21], [0.17, 5.6, 39.78], [-1.92, 4.9, 39.35], [1.55, 6.06, 38.92], [2.7, 4.9, 38.48], [-0.3, 6.98, 38.05], [-2.38, 6.28, 37.61], [-1.23, 5.13, 37.18], [2.22, 6.28, 36.75], [0.15, 5.59, 36.32], [1.3, 4.43, 35.88], [-1.71, 6.5, 35.46], [-2.86, 3.04, 34.96], [-2.62, 4.66, 34.53], [0.81, 5.8, 34.24], [-1.17, 5.14, 33.66], [-0.03, 4.01, 33.26], [-2.12, 3.36, 32.86], [-5.22, 5.33, 42.71], [-3.99, 4.21, 42.49], [-1.35, 8.16, 41.86], [-3.49, 7.45, 41.7], [-2.36, 6.29, 41.21], [-4.43, 5.6, 40.62], [-1.93, 9.51, 40.21], [-0.76, 8.36, 39.78], [-2.84, 7.67, 39.35], [-3.98, 4.21, 38.92], [-2.83, 3.06, 38.48], [-1.23, 9.74, 38.05], [-3.31, 9.05, 37.6], [-2.15, 7.9, 37.17], [-3.32, 4.44, 36.73], [-0.78, 8.36, 36.29], [0.38, 7.21, 35.87], [-2.64, 9.27, 35.42], [-3.78, 5.82, 34.94], [-3.51, 7.43, 34.48], [-0.13, 8.56, 34.2], [-2.1, 7.89, 33.47], [-0.93, 6.74, 33.29], [-2.97, 5.99, 32.9], [-6.15, 8.1, 42.71], [-4.91, 6.98, 42.49], [-2.27, 10.93, 41.86], [-4.41, 10.21, 41.7], [-3.28, 9.05, 41.21], [-5.35, 8.37, 40.62], [-7.46, 7.66, 40.21], [-6.29, 6.52, 39.78], [-3.76, 10.43, 39.35], [-4.9, 6.98, 38.92], [-3.75, 5.83, 38.48], [-6.76, 7.9, 38.05], [-4.23, 11.81, 37.6], [-3.07, 10.66, 37.16], [-4.24, 7.21, 36.71], [-6.31, 6.51, 36.28], [-5.16, 5.36, 35.84], [-3.55, 12.04, 35.43], [-4.7, 8.57, 34.9], [-4.46, 10.2, 34.49], [-5.64, 6.71, 34.09], [-3.07, 10.67, 33.52], [-1.91, 9.51, 33.24], [-3.99, 8.82, 32.83]], "largest_force_eV_per_A": 0.025}, "notes_on_the_results": {"known_limit": "Against measurements of liquid metals on crystals with a gap, this method's works of separation did worse than predicting no change. They are those of ideal, clean faces, and can be many times the measured ones, above all on diamond, SiC and nitrides. ", "warnings": ["HgCdTe₂'s bare levels, and so the dipole, are those of its partly filled plane, and may be far from a real surface's. So may the line-up, where the crystals hardly bond.", "The Fermi level has reached r²SCAN's own conduction band, whose carriers hold it back, so the barriers are less sure. The edges are read just behind the relaxed atoms.", "A negative barrier's size isn't reliable, since the edges were corrected after the charge had settled, and the k-mesh misses the band's extremum. It means that there is little or no barrier, and that the other is about the gap.", "The joined cell has rearranged, moving an atom of Hg in HgCdTe₂ by 3.1 Å, and another search could end elsewhere.", "Alone, the slab of HgCdTe₂ has rearranged, moving an atom of Hg by 1.5 Å. Its bare levels are that slab's, and the work is measured against it."]}, "run_times": ["structure search with the learned potential PET-MAD and D3 (184 atoms): 360 s on 16 vCPUs (Intel Xeon).", "r²SCAN+rVV10 potentials and edges of a bulk crystal in our DFT code (4 atoms): 4 s on 16 vCPUs (AMD EPYC).", "HSE06 band edges of a bulk crystal in our DFT code (4 atoms): 8 s on 16 vCPUs (AMD EPYC).", "r²SCAN+rVV10 relaxation of a slab in our DFT code, 5 runs (64 to 184 atoms): 149 to 2,248 s each on 16 vCPUs (Intel Xeon).", "r²SCAN+rVV10 single point of a slab in our DFT code, 2 runs (184 atoms): 291 to 523 s each on 60 vCPUs (AMD EPYC, Intel Xeon).", "r²SCAN+rVV10 single point of a slab in our DFT code, 3 runs (64 to 120 atoms): 59 to 321 s each on 16 vCPUs (Intel Xeon)."]}